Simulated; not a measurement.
{"formula": "Sn7F16", "space_group": "C2/c", "property": "Bader charges", "method": {"name": "r²SCAN+rVV10, with Bader's analysis of the density", "program": "our DFT code", "known_error": "In our tests on over 100 crystals, our DFT code's and VASP's mean charges of an element differed by 0.01 e in the median, and by about 0.3 e at most, in perchlorates, where our DFT code's match a calculation with all the electrons."}, "notes": ["Sites are numbered by element in the order of the structure's list, and are given only where an element's atoms differ by 0.05 e or more.", "A Bader charge is not an oxidation state: in a salt it's usually smaller, and in an alloy it also counts how the atoms share the space.", "Our own script averages the atoms' charges, and gives any maximum of the density on a bond between two like atoms of a non-metal or metalloid to those atoms.", "The values leave out spin–orbit coupling.", "The remaining notes are on the crystal's structure and ground state.", "The gap of a halide in r²SCAN+rVV10 is typically 25 to 35% too narrow, by our tests."], "values": {"mean_charges_e": {"Sn": 1.8, "F": -0.79}, "charges_of_unlike_sites_e": {"Sn1": 2.83, "Sn2": 1.61, "Sn3": 1.62, "Sn4": 1.66}, "mean_basin_volumes_Å3": {"Sn": 20.7, "F": 14.7}}, "structure": {"cell": {"a": 18.137, "b": 7.657, "c": 10.923, "beta": 91.33}, "sites": [["Sn", "4e", 0, 0.1671, 0.25], ["Sn", "8f", 0.0725, 0.3299, 0.8909], ["Sn", "8f", 0.1463, 0.1034, 0.5286], ["Sn", "8f", 0.2068, 0.4116, 0.1787], ["F", "8f", 0.038, 0.1607, 0.0823], ["F", "8f", 0.0739, 0.0126, 0.7927], ["F", "8f", 0.0724, 0.3489, 0.2967], ["F", "8f", 0.1301, 0.4915, 0.014], ["F", "8f", 0.1527, 0.3603, 0.7516], ["F", "8f", 0.1605, 0.16, 0.9568], ["F", "8f", 0.2212, 0.0075, 0.6567], ["F", "8f", 0.2362, 0.1289, 0.4064]], "relaxed_in": "r²SCAN+rVV10", "starting_structure": "a guess, made by putting other elements into another crystal's structure, and relaxing or resizing it with learned potentials"}, "ground_state": {"method": "r²SCAN+rVV10", "program": "our DFT code", "energy_above_hull_meV_per_atom": 5, "magnetic_order": "none"}, "run_times": {"this_property": ["Our DFT code, r²SCAN+rVV10 single point with Bader charges (46 atoms, 48 k-points): 28 s on 16 vCPUs (AMD EPYC)."]}}